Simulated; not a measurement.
{"material": "F-43m ZnTe(110) on I4/mmm KrF₂(101)", "family": "junctions of semiconductors and insulators", "design": {"substrate": "KrF2", "film": "ZnTe", "fit": 1}, "method": "Our DFT code. r²SCAN+rVV10 with PAW at 480 eV and a dipole correction, on two stoichiometric slabs that meet at one interface, in vacuum. A metal's slab is about 12 Å thick, and another's about 18 to 22 Å, or less in the densest crystals. The learned potential PET-MAD, with D3, thins the strained film, relaxes each slab's far face, and searches the placings of a few stored endings. It moves a magnetic metal, and some other magnets, only as a whole, and those thin as a usual metal does. For up to three pairs of endings, DFT then relaxes up to 6 Å on each side of the interface, with the rest of the film rigid, and the same atoms of each slab alone. The values are those of the pair with the highest work of separation less the cost of its two cuts, which is the potential's less what the bare slabs gain in DFT. Band edges are the unstrained bulk crystals' in HSE06, plus spin–orbit shifts from r²SCAN in VASP where an element is as heavy as Cu (in a magnet, only with Se, Br, Te or I). They are lined up by the atoms' potentials in each slab's middle, and followed to the interface along any field there. Where a metal's carriers enter r²SCAN's own bands, they are read just behind the relaxed atoms. The crystals were relaxed once beforehand in VASP's r²SCAN+rVV10, and PET-MAD ranked their faces.", "check_against_measurements": {"summary": "The valence offsets were compared with published measurements on 103 pairs, whatever face was measured, and the conduction offsets on 40, many of them derived from measured gaps. They were 0.91 and 0.93 eV off (root mean square). Half of the valence offsets were within 0.38 eV, but 19 missed by over 1 eV, and the worst by 3.9 eV. Sorted afterwards, those with a face that is said to be made neutral by a partly filled plane, or with a warning of a field, did no better than predicting no change, and those with a gap of over 6 eV were about 1.2 eV off. The work and the dipole are unchecked. About a fifth of the library was added after this comparison: most of its magnets, ordered alloys and semimetals, every crystal of over 24 atoms, and those with Pr, Nd or a noble gas.", "properties": {"valence offset": {"bar": "missed, with a mean error in a change of 0.92 eV, against a bar of 0.35 and 1.76 for predicting no change", "least_change_taken_as_resolved": "0.95 eV"}, "conduction offset": {"bar": "missed, with a mean error in a change of 0.70 eV, against a bar of 0.35 and 1.42 for predicting no change", "least_change_taken_as_resolved": "0.95 eV"}}}, "known_limit": "Our DFT code often warns that a k-mesh, which is shifted off Γ, lacks the crystal's symmetry. For 107 bulk crystals with that warning, the HSE06 gaps were within 0.1 eV of VASP's. Its effect on the slabs is untested.", "no_result": "In the learned potential PET-MAD the two crystals' atoms mix at once, so the search found no abrupt interface.", "run_times": ["HSE06 band edges of a bulk crystal in our DFT code, 2 runs (2 to 3 atoms): 5 to 26 s each on 16 vCPUs (AMD EPYC, Intel Xeon).", "r²SCAN+rVV10 potentials and edges of a bulk crystal in our DFT code, 2 runs (2 to 3 atoms): 4 s each on 16 vCPUs (AMD EPYC)."]}